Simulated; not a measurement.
{"material": "Pna2₁ CdP₂(100) on Fm-3m ZrO₂(110)", "family": "junctions of semiconductors and insulators", "design": {"substrate": "ZrO2 Fm-3m", "film": "CdP2", "fit": 1}, "method": "One abrupt interface between two stoichiometric slabs in vacuum, at 0 K, with the film strained to the substrate. Indices are on the axes of each space group's standard setting. Each crystal was relaxed beforehand in r²SCAN+rVV10 in VASP. The learned potential PET-MAD ranked its faces and endings, and with D3 chose the arrangement, and but for magnetic metals and some other magnets set the film's thinning and inner displacements and each slab's far face, which DFT holds as they are. r²SCAN+rVV10 in our DFT code (PAW, 480 eV, dipole correction) relaxed up to 6 Å on each side of the interface, and the same atoms of each slab alone, for up to three pairs of endings. The values are those of the pair with the highest work of separation less the cost of its two cuts, which is the potential's less what the bare slabs gain in DFT. Band edges are those of the unstrained bulk crystals in HSE06, plus any spin–orbit shift from r²SCAN in VASP, lined up by the atoms' potentials in each slab's middle, and followed to the interface along any field there.", "check_against_measurements": {"summary": "The valence offsets were compared with published measurements on 103 pairs, whatever face was measured, and the conduction offsets on 40, many of them derived from measured gaps. They were 0.91 and 0.93 eV off (root mean square). Half of the valence offsets were within 0.38 eV, but 19 missed by over 1 eV, and the worst by 3.9 eV. Sorted afterwards, those with a face that is said to be made neutral by a partly filled plane, or with a warning of a field, did no better than predicting no change, and those with a gap of over 6 eV were about 1.2 eV off. The work and the dipole are unchecked. About a fifth of the library was added after this comparison: most of its magnets, ordered alloys and semimetals, every crystal of over 24 atoms, and those with Pr, Nd or a noble gas.", "properties": {"valence offset": {"bar": "missed, with a mean error in a change of 0.92 eV, against a bar of 0.35 and 1.76 for predicting no change", "least_change_taken_as_resolved": "0.95 eV"}, "conduction offset": {"bar": "missed, with a mean error in a change of 0.70 eV, against a bar of 0.35 and 1.42 for predicting no change", "least_change_taken_as_resolved": "0.95 eV"}}}, "known_limit": "Our DFT code often warns that a k-mesh, which is shifted off Γ, lacks the crystal's symmetry. For 107 bulk crystals with that warning, the HSE06 gaps were within 0.1 eV of VASP's. Its effect on the slabs is untested.", "warnings": ["Nothing tests how far the two crystals would react in time, or whether this interface could be grown. Other faces, endings or oxygen contents can give very different values."], "substrate": {"formula": "ZrO2", "space_group": "Fm-3m", "lattice_lengths_A": [5.081, 5.081, 5.081], "face": "(110)", "cells_in_the_ending": 1, "outer_planes_before_relaxing": "ZrO₂, ZrO₂ at 1.8 Å", "on_the_relaxed_bare_face": "each element's outermost atom lies at a depth of 0.0 Å for O and 0.3 Å for Zr", "hse06_gap_eV": 5.0, "r2scan_rvv10_gap_without_spin_orbit_coupling_eV": 3.89, "spin_orbit_coupling_included": true, "bare_ionisation_energy_eV": 6.53, "bare_electron_affinity_eV": 1.54}, "film": {"formula": "CdP2", "space_group": "Pna2_1", "lattice_lengths_A": [9.919, 5.402, 5.17], "face": "(100)", "cells_in_the_ending": 1, "outer_planes_before_relaxing": "Cd, P at 0.3 Å, P₂ at 1.5 Å, P at 2.7 Å", "on_the_relaxed_bare_face": "each element's outermost atom lies at a depth of 0.0 Å for P and 0.3 Å for Cd", "note": "The lattice lengths are the unstrained crystal's, and the bare levels the strained film's.", "hse06_gap_eV": 2.12, "r2scan_rvv10_gap_without_spin_orbit_coupling_eV": 1.6, "spin_orbit_coupling_included": true, "bare_ionisation_energy_eV": 5.04, "bare_electron_affinity_eV": 2.92}, "fit": "2 cells of CdP₂(100) on 3 of ZrO₂(110), with [001] along [001], in 54.8 Å² and 147 atoms; the film is strained by −0.2% and −1.7% in the plane and +0.9% along its normal", "values": {"valence_offset_eV": 2.4, "conduction_offset_eV": -0.48, "work_of_separation_J_per_m2": 0.97, "shortest_distance_across_A": 2.19, "interface_dipole_eV": 0.91, "alignment": "straddling (type I), with the lower conduction edge in CdP₂ and the higher valence edge in CdP₂"}, "standard_errors": {}, "definitions": {"valence_offset_eV": "The film's valence edge less the substrate's.", "conduction_offset_eV": "The film's conduction edge less the substrate's.", "work_of_separation_J_per_m2": "The energy to part the interface into two relaxed slabs, with the film still strained.", "shortest_distance_across_A": "The shortest distance between an atom of the substrate and one of the film.", "interface_dipole_eV": "How far joining raises the film's levels against the substrate's, from where a common vacuum level puts them."}, "search": ["the learned potential PET-MAD, with D3's dispersion, relaxed 32 placings, and has a work of separation of 1.07 J/m² for this one", "ZrO₂ ends, before relaxing and in one cell of its face, in ZrO₂, ZrO₂ at 1.8 Å", "CdP₂ ends, before relaxing and in one cell of its face, in Cd, P at 0.3 Å, P₂ at 1.5 Å, P at 2.7 Å"], "other_endings": [], "bonding": "shortest distance across 2.19 Å (Cd–O, the film's atom first); contacts within 1.17 times their covalent radii and 0.7 Å of both atoms' shortest: Cd–O 3.7 per nm² at 2.19–2.41 Å, P–Zr 3.7 per nm² at 2.77–2.81 Å", "structure": {"cell_A": [[0.0, 5.081, 0.0], [-10.778, 0.0, 0.0], [0.0, 0.0, 51.2]], "symbols": "Zr O O Zr O O Zr O O Zr O O Zr O O Zr O O Zr O O Zr O O Zr O O Zr O O Zr O O Zr O O Zr O O Zr O O Zr O O Zr O O Zr O O Zr O O Zr O O Zr O O Zr O O Zr O O Zr O O Zr O O Zr O O Zr O O Zr O O Zr O O Zr O O Zr O O Zr O O Zr O O Zr O O Cd P P P P Cd Cd P P P P Cd Cd P P P P Cd Cd P P P P Cd Cd P P P P Cd Cd P P P P Cd Cd P P P P Cd Cd P P P P Cd", "substrate_atoms": 99, "positions_from_the_learned_potential_A": [[-7.18, 5.08, 6.85], [-5.39, 1.23, 6.59], [-5.39, 3.86, 6.59], [-5.39, 2.54, 8.24], [-7.18, 3.8, 8.42], [-7.18, 1.27, 8.42], [-7.19, 0.0, 10.29], [-5.39, 1.27, 10.22], [-5.39, 3.82, 10.22], [-5.39, 2.54, 12.01], [-7.19, 3.81, 12.01], [-7.19, 1.27, 12.01], [-7.19, 0.0, 13.8], [-5.39, 1.27, 13.8], [-5.39, 3.81, 13.8], [-5.39, 2.54, 15.6], [-7.19, 3.81, 15.6], [-7.19, 1.27, 15.6], [-7.19, 0.0, 17.4], [-5.39, 1.27, 17.4], [-5.39, 3.81, 17.4], [-5.39, 2.54, 19.19], [-7.19, 3.81, 19.19], [-7.19, 1.27, 19.19], [-7.18, 5.06, 20.89], [-5.35, 1.07, 21.05], [-5.33, 3.59, 21.01], [-5.4, 2.52, 22.93], [-7.19, 3.94, 22.64], [-7.18, 1.4, 22.74], [-7.23, 5.07, 24.3], [-5.34, 0.91, 24.57], [-5.99, 3.41, 24.69], [-3.59, 5.08, 6.85], [-1.8, 1.23, 6.59], [-1.8, 3.86, 6.59], [-1.79, 2.54, 8.24], [-3.59, 3.8, 8.42], [-3.59, 1.27, 8.42], [-3.59, 0.0, 10.29], [-1.8, 1.27, 10.22], [-1.8, 3.82, 10.22], [-1.8, 2.54, 12.01], [-3.59, 3.81, 12.01], [-3.59, 1.27, 12.01], [-3.59, 0.0, 13.8], [-1.8, 1.27, 13.8], [-1.8, 3.81, 13.8], [-1.8, 2.54, 15.6], [-3.59, 3.81, 15.6], [-3.59, 1.27, 15.6], [-3.59, 0.0, 17.4], [-1.8, 1.27, 17.4], [-1.8, 3.81, 17.4], [-1.8, 2.54, 19.19], [-3.59, 3.81, 19.19], [-3.59, 1.27, 19.19], [-3.6, 5.03, 20.93], [-1.8, 1.07, 20.99], [-1.85, 3.62, 21.07], [-1.75, 2.65, 22.92], [-3.7, 4.03, 22.94], [-3.48, 1.52, 22.93], [-3.39, 0.16, 24.53], [-1.66, 1.25, 24.89], [-1.74, 3.83, 24.64], [-10.78, 5.08, 6.85], [-8.98, 1.23, 6.59], [-8.98, 3.86, 6.59], [-8.98, 2.54, 8.24], [-10.78, 3.8, 8.42], [-10.78, 1.27, 8.42], [-0.0, 0.0, 10.29], [-8.98, 1.27, 10.22], [-8.98, 3.82, 10.22], [-8.98, 2.54, 12.01], [0.0, 3.81, 12.01], [0.0, 1.27, 12.01], [0.0, 0.0, 13.8], [-8.98, 1.27, 13.8], [-8.98, 3.81, 13.8], [-8.98, 2.54, 15.6], [0.0, 3.81, 15.6], [0.0, 1.27, 15.6], [0.0, 0.0, 17.4], [-8.98, 1.27, 17.4], [-8.98, 3.81, 17.4], [-8.98, 2.54, 19.19], [0.0, 3.81, 19.19], [0.0, 1.27, 19.19], [-10.77, 5.07, 20.92], [-9.0, 1.09, 21.0], [-9.01, 3.64, 20.97], [-8.97, 2.57, 22.86], [-10.76, 3.99, 22.77], [-0.02, 1.45, 22.84], [-10.61, 0.06, 24.45], [-8.92, 1.22, 24.58], [-8.95, 3.8, 24.5], [-8.96, 0.38, 44.33], [-7.1, 2.1, 44.61], [-5.76, 1.0, 43.32], [-8.12, 3.41, 43.14], [-6.6, 4.49, 42.04], [-4.77, 2.73, 41.68], [-7.44, 0.18, 39.8], [-9.3, 1.95, 39.45], [-5.46, 0.95, 38.32], [-8.39, 3.49, 38.19], [-4.53, 4.49, 37.05], [-6.39, 2.74, 36.71], [-9.08, 0.2, 34.79], [-7.22, 1.95, 34.45], [-5.69, 0.95, 33.31], [-8.16, 3.49, 33.18], [-6.62, 4.49, 32.05], [-4.75, 2.72, 31.7], [-7.47, 0.13, 29.73], [-9.28, 1.95, 29.42], [-5.42, 0.91, 28.32], [-8.43, 3.48, 28.05], [-4.34, 4.55, 27.08], [-6.22, 2.73, 26.74], [-3.57, 0.38, 44.33], [-1.72, 2.1, 44.61], [-0.37, 1.0, 43.32], [-2.73, 3.41, 43.14], [-1.21, 4.49, 42.04], [-10.16, 2.73, 41.68], [-2.06, 0.18, 39.8], [-3.92, 1.95, 39.45], [-0.07, 0.95, 38.32], [-3.0, 3.49, 38.19], [-9.92, 4.49, 37.05], [-1.0, 2.74, 36.71], [-3.69, 0.2, 34.79], [-1.83, 1.95, 34.45], [-0.3, 0.95, 33.31], [-2.77, 3.49, 33.18], [-1.23, 4.49, 32.05], [-10.14, 2.72, 31.7], [-2.09, 0.25, 29.87], [-3.93, 1.96, 29.49], [-0.11, 0.94, 28.41], [-2.95, 3.5, 28.31], [-10.07, 4.49, 27.1], [-1.16, 2.63, 26.7]], "relaxed_positions_A": [[-7.18, 5.08, 6.85], [-5.39, 1.23, 6.59], [-5.39, 3.86, 6.59], [-5.39, 2.54, 8.24], [-7.18, 3.8, 8.42], [-7.18, 1.27, 8.42], [-7.19, 0.0, 10.29], [-5.39, 1.27, 10.22], [-5.39, 3.82, 10.22], [-5.39, 2.54, 12.01], [-7.19, 3.81, 12.01], [-7.19, 1.27, 12.01], [-7.19, 0.0, 13.8], [-5.39, 1.27, 13.8], [-5.39, 3.81, 13.8], [-5.39, 2.54, 15.6], [-7.19, 3.81, 15.6], [-7.19, 1.27, 15.6], [-7.19, 0.0, 17.4], [-5.39, 1.27, 17.4], [-5.39, 3.81, 17.4], [-5.39, 2.54, 19.19], [-7.19, 3.81, 19.19], [-7.19, 1.27, 19.19], [-7.19, 5.06, 20.92], [-5.36, 1.04, 21.03], [-5.32, 3.56, 21.01], [-5.4, 2.51, 22.95], [-7.17, 3.92, 22.65], [-7.19, 1.39, 22.73], [-7.22, 5.06, 24.31], [-5.34, 0.91, 24.52], [-5.98, 3.4, 24.7], [-3.59, 5.08, 6.85], [-1.8, 1.23, 6.59], [-1.8, 3.86, 6.59], [-1.79, 2.54, 8.24], [-3.59, 3.8, 8.42], [-3.59, 1.27, 8.42], [-3.59, 0.0, 10.29], [-1.8, 1.27, 10.22], [-1.8, 3.82, 10.22], [-1.8, 2.54, 12.01], [-3.59, 3.81, 12.01], [-3.59, 1.27, 12.01], [-3.59, 0.0, 13.8], [-1.8, 1.27, 13.8], [-1.8, 3.81, 13.8], [-1.8, 2.54, 15.6], [-3.59, 3.81, 15.6], [-3.59, 1.27, 15.6], [-3.59, 0.0, 17.4], [-1.8, 1.27, 17.4], [-1.8, 3.81, 17.4], [-1.8, 2.54, 19.19], [-3.59, 3.81, 19.19], [-3.59, 1.27, 19.19], [-3.59, 5.02, 20.97], [-1.8, 1.03, 20.93], [-1.85, 3.58, 21.07], [-1.76, 2.65, 22.97], [-3.69, 3.99, 22.97], [-3.47, 1.46, 22.88], [-3.38, 0.16, 24.55], [-1.67, 1.29, 24.86], [-1.73, 3.86, 24.66], [-10.78, 5.08, 6.85], [-8.98, 1.23, 6.59], [-8.98, 3.86, 6.59], [-8.98, 2.54, 8.24], [-10.78, 3.8, 8.42], [-10.78, 1.27, 8.42], [-0.0, 0.0, 10.29], [-8.98, 1.27, 10.22], [-8.98, 3.82, 10.22], [-8.98, 2.54, 12.01], [0.0, 3.81, 12.01], [0.0, 1.27, 12.01], [0.0, 0.0, 13.8], [-8.98, 1.27, 13.8], [-8.98, 3.81, 13.8], [-8.98, 2.54, 15.6], [0.0, 3.81, 15.6], [0.0, 1.27, 15.6], [0.0, 0.0, 17.4], [-8.98, 1.27, 17.4], [-8.98, 3.81, 17.4], [-8.98, 2.54, 19.19], [0.0, 3.81, 19.19], [0.0, 1.27, 19.19], [-10.78, 5.06, 20.94], [-9.0, 1.07, 20.98], [-9.01, 3.62, 20.97], [-8.98, 2.57, 22.87], [-10.77, 3.98, 22.78], [-0.04, 1.44, 22.82], [-10.62, 0.07, 24.46], [-8.92, 1.22, 24.56], [-8.95, 3.81, 24.49], [-9.0, 0.43, 44.39], [-7.15, 2.15, 44.67], [-5.8, 1.04, 43.37], [-8.16, 3.45, 43.19], [-6.64, 4.54, 42.09], [-4.81, 2.78, 41.74], [-7.49, 0.22, 39.85], [-9.35, 1.99, 39.5], [-5.5, 0.99, 38.37], [-8.43, 3.53, 38.24], [-4.57, 4.54, 37.11], [-6.43, 2.78, 36.77], [-9.12, 0.24, 34.84], [-7.26, 1.99, 34.5], [-5.73, 0.99, 33.36], [-8.2, 3.53, 33.24], [-6.66, 4.53, 32.11], [-4.8, 2.77, 31.75], [-7.51, 0.17, 29.78], [-9.33, 2.0, 29.45], [-5.46, 0.95, 28.33], [-8.44, 3.51, 28.08], [-4.36, 4.59, 27.1], [-6.26, 2.79, 26.78], [-3.61, 0.43, 44.39], [-1.76, 2.15, 44.67], [-0.42, 1.04, 43.37], [-2.77, 3.45, 43.19], [-1.25, 4.54, 42.09], [-10.2, 2.78, 41.74], [-2.1, 0.22, 39.85], [-3.96, 1.99, 39.5], [-0.11, 0.99, 38.37], [-3.04, 3.53, 38.24], [-9.96, 4.54, 37.11], [-1.04, 2.78, 36.77], [-3.74, 0.24, 34.84], [-1.87, 1.99, 34.5], [-0.34, 0.99, 33.36], [-2.81, 3.53, 33.24], [-1.27, 4.53, 32.11], [-10.18, 2.77, 31.75], [-2.13, 0.28, 29.91], [-3.98, 2.0, 29.52], [-0.15, 0.96, 28.43], [-2.97, 3.52, 28.34], [-10.06, 4.55, 27.1], [-1.14, 2.68, 26.75]], "largest_force_eV_per_A": 0.021}, "run_times": ["structure search with the learned potential PET-MAD and D3 (147 atoms): 319 s on 16 vCPUs (Intel Xeon).", "r²SCAN+rVV10 potentials and edges of a bulk crystal in our DFT code, 2 runs (3 to 12 atoms): 3 to 7 s each on 16 vCPUs (AMD EPYC).", "HSE06 band edges of a bulk crystal in our DFT code, 2 runs (3 to 12 atoms): 7 to 13 s each on 16 vCPUs (AMD EPYC, Intel Xeon).", "r²SCAN+rVV10 relaxation of a slab in our DFT code, 3 runs (48 to 147 atoms): 69 to 465 s each on 16 vCPUs (Intel Xeon).", "r²SCAN+rVV10 single point of a slab in our DFT code, 3 runs (48 to 147 atoms): 17 to 102 s each on 16 vCPUs (Intel Xeon)."]}